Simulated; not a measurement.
{"material": "P6/mmm TiB₂(10-11) on F-43m CdSe(110)", "family": "metals on semiconductors and insulators", "design": {"substrate": "CdSe F-43m", "film": "TiB2", "fit": 1}, "method": "One abrupt interface between two stoichiometric slabs in vacuum, at 0 K, with the film strained to the substrate. Each crystal was relaxed beforehand in r²SCAN+rVV10 in VASP. The learned potential PET-MAD ranked its faces and endings, and with D3 chose the arrangement, and but for a ferromagnet set the film's thinning and inner displacements and each slab's far face, which DFT holds as they are. r²SCAN+rVV10 in our DFT code (PAW, 480 eV, dipole correction) relaxed up to 6 Å on each side of the interface, and the same atoms of each slab alone, for up to three pairs of endings. The values are those of the pair with the highest work of separation less what its two cuts cost in the potential. Band edges are those of the unstrained bulk crystals in HSE06, plus any spin–orbit shift from r²SCAN in VASP, lined up by the atoms' potentials in each slab's middle, and followed to the interface along any field there.", "check_against_measurements": {"summary": "The barriers were compared with published measurements on 249 pairs, whatever face was measured and with a pair's two barriers related by its measured gap, and were 0.45 eV off for electrons and 0.53 for holes (root mean square), with the largest misses on wide gaps. Their differences between two substrates under one metal beat predicting none, though for electrons only narrowly without the gaps of over 5 eV, but those between two metals on one substrate didn't: they were 0.44 eV off against 0.38, though 70% of those measured at 0.2 eV or more had the right sign. The works were compared with those of 62 pairs, mostly from liquid drops on ceramics or glass and then raised by 28% (the median by which the solid metals' calculated surface energies exceed their liquids' measured surface tensions), and were 0.76 J/m² too high on average, most of all on nitrides, SiC and diamond, and their differences were worse than predicting none (1.04 against 0.54 J/m²). The dipole is unchecked. Where two metals' barriers were calculated to differ by 0.65 eV or more, the measured difference was typically a third of that, so a ranking of metals is the calculation's, and may not hold in real contacts. The 25 electron barriers that were calculated at 0.6 eV or less, with 1.5 eV or more for holes, were 0.5 eV too low on average. About a fifth of the library was added after this comparison: most of its magnets, ordered alloys and semimetals, every crystal of over 24 atoms, and those with Pr, Nd or a noble gas. Eleven electron barriers with those metals, seven of them Cr's, were then 0.77 eV off, or 0.43 without Cr on BN, which was 2.2 eV too low. Three more were stopped unfinished.", "properties": {"electron barrier": {"bar": "missed, with an error in a change of substrate of 0.63 eV, against a bar of 0.40 and 1.31 for predicting no change", "least_change_taken_as_resolved": "0.65 eV"}, "hole barrier": {"bar": "missed, with an error in a change of substrate of 0.80 eV, against a bar of 0.40 and 1.71 for predicting no change", "least_change_taken_as_resolved": "0.8 eV"}}, "failed": {"a barrier's change between two metals on one substrate": "an error of 0.44 eV, against a bar of 0.40 and 0.38 for predicting no change", "work of separation": "an error in a change of 1.04 J/m², against a bar of 0.45 and 0.54 for predicting no change"}}, "known_limit": "Against measurements of liquid metals on crystals with a gap, this method's works of separation did worse than predicting no change. They are those of ideal, clean faces, and can be many times the measured ones, above all on diamond, SiC and nitrides. Our DFT code often warns that a k-mesh, which is shifted off Γ, lacks the crystal's symmetry. For 107 bulk crystals with that warning, the HSE06 gaps were within 0.1 eV of VASP's. Its effect on the slabs is untested.", "warnings": ["Nothing tests whether the two crystals would react, or whether this interface could be grown. Other faces, endings or oxygen contents can give very different values."], "caution": "Some of these results are doubtful; see the notes after them.", "substrate": {"formula": "CdSe", "space_group": "F-43m", "lattice_lengths_A": [6.111, 6.111, 6.111], "face": "(110)", "cells_in_the_ending": 1, "outer_planes_before_relaxing": "CdSe, CdSe at 2.2 Å", "hse06_gap_eV": 1.39, "spin_orbit_coupling_included": true, "bare_ionisation_energy_eV": 6.18, "bare_electron_affinity_eV": 4.79}, "film": {"formula": "TiB2", "space_group": "P6/mmm", "lattice_lengths_A": [3.026, 3.026, 3.219], "face": "(10-11)", "cells_in_the_ending": 1, "outer_planes_before_relaxing": "B, Ti at 0.3 Å, B at 0.7 Å, B at 2.0 Å", "bare_work_function_eV": 4.57}, "fit": "4 cells of TiB₂(10-11) on 2 of CdSe(110), with [1-210] along [001], in 52.8 Å² and 116 atoms; the film is strained by +4.1% and +1.0% in the plane and −0.4% along its normal", "values": {"electron_barrier_eV": -0.39, "hole_barrier_eV": 1.78, "work_of_separation_J_per_m2": 1.38, "shortest_distance_across_A": 2.06, "interface_dipole_eV": 0.17}, "standard_errors": {"electron_barrier_eV": 0.39, "hole_barrier_eV": 0.39}, "definitions": {"electron_barrier_eV": "The substrate's conduction edge less the Fermi level.", "hole_barrier_eV": "The Fermi level less the substrate's valence edge.", "work_of_separation_J_per_m2": "The energy to part the interface into two relaxed slabs, with the film still strained.", "shortest_distance_across_A": "The shortest distance between an atom of the substrate and one of the film.", "interface_dipole_eV": "How far joining raises the film's levels against the substrate's, from where a common vacuum level puts them.", "standard_errors": "Rough allowances for tied endings, a field in a slab or charge in r²SCAN's bands. They aren't statistical, and leave out the method's own error."}, "search": ["the learned potential PET-MAD, with D3's dispersion, relaxed 32 placings, and has a work of separation of 1.66 J/m² for this one", "CdSe ends, before relaxing and in one cell of its face, in CdSe, CdSe at 2.2 Å", "TiB₂ ends, before relaxing and in one cell of its face, in B, Ti at 0.3 Å, B at 0.7 Å, B at 2.0 Å"], "other_endings": [], "bonding": "shortest distance across 2.06 Å (B–Se, the film's atom first); contacts within 1.17 times their covalent radii and 0.7 Å of both atoms' shortest: B–Se 3.8 per nm² at 2.06–2.14 Å, B–Cd 5.7 per nm² at 2.24–2.49 Å, Ti–Se 7.6 per nm² at 2.59–2.68 Å, Ti–Cd 1.9 per nm² at 2.90 Å", "structure": {"cell_A": [[0.0, 6.111, 0.0], [-8.642, 0.0, 0.0], [0.0, 0.0, 48.0]], "symbols": "Cd Se Cd Se Cd Se Cd Se Cd Se Cd Se Cd Se Cd Se Cd Se Cd Se Cd Se Cd Se Cd Se Cd Se Cd Se Cd Se Cd Se Cd Se Cd Se Cd Se Cd Se Cd Se B Ti B B Ti B B Ti B B Ti B B Ti B B Ti B B Ti B B Ti B B Ti B B Ti B B Ti B B Ti B B Ti B B Ti B B Ti B B Ti B B Ti B B Ti B B Ti B B Ti B B Ti B B Ti B B Ti B B Ti B", "substrate_atoms": 44, "positions_from_the_learned_potential_A": [[-4.32, 0.48, 7.58], [-2.15, 1.69, 6.85], [-2.16, 3.07, 9.08], [-4.32, 4.6, 9.25], [-4.32, 0.04, 11.4], [-2.16, 1.57, 11.31], [-2.16, 3.06, 13.51], [-4.32, 4.58, 13.51], [-4.32, 0.0, 15.67], [-2.16, 1.53, 15.67], [-2.16, 3.06, 17.83], [-4.32, 4.58, 17.83], [-4.32, 0.0, 19.99], [-2.16, 1.53, 19.99], [-2.16, 3.06, 22.15], [-4.32, 4.58, 22.15], [-4.45, 0.06, 24.23], [-2.18, 1.45, 24.29], [-2.07, 3.28, 26.08], [-4.38, 4.53, 26.32], [-4.15, 5.51, 28.7], [-1.85, 2.69, 28.86], [-8.64, 0.48, 7.58], [-6.48, 1.69, 6.85], [-6.48, 3.07, 9.08], [-8.64, 4.6, 9.25], [-8.64, 0.04, 11.4], [-6.48, 1.57, 11.31], [-6.48, 3.06, 13.51], [0.0, 4.58, 13.51], [0.0, 0.0, 15.67], [-6.48, 1.53, 15.67], [-6.48, 3.06, 17.83], [0.0, 4.58, 17.83], [0.0, 0.0, 19.99], [-6.48, 1.53, 19.99], [-6.48, 3.06, 22.15], [0.0, 4.58, 22.15], [-8.57, 0.05, 24.22], [-6.52, 1.66, 24.43], [-6.53, 3.06, 26.71], [-8.59, 4.76, 26.48], [-1.27, 5.85, 28.45], [-6.3, 1.27, 28.79], [-4.46, 1.23, 41.15], [-2.72, 5.81, 40.86], [-5.12, 5.81, 40.7], [-6.25, 5.81, 39.24], [-4.38, 1.23, 38.87], [-6.83, 1.23, 38.57], [-3.64, 5.81, 37.2], [-6.09, 5.81, 36.88], [-4.22, 1.23, 36.54], [-5.37, 1.23, 35.19], [-3.49, 5.82, 34.86], [-5.94, 5.82, 34.53], [-2.76, 1.23, 33.16], [-5.22, 1.24, 32.84], [-3.34, 5.82, 32.49], [-4.5, 5.82, 31.13], [-2.58, 1.2, 30.83], [-5.0, 1.27, 30.5], [-0.14, 2.76, 41.15], [-7.04, 1.23, 40.86], [-0.8, 1.23, 40.7], [-1.93, 1.23, 39.24], [-0.06, 2.76, 38.87], [-2.51, 2.76, 38.57], [-7.96, 1.23, 37.2], [-1.77, 1.23, 36.88], [-8.54, 2.76, 36.54], [-1.05, 2.76, 35.19], [-7.81, 1.23, 34.87], [-1.62, 1.23, 34.53], [-7.08, 2.76, 33.18], [-0.9, 2.76, 32.85], [-7.65, 1.24, 32.51], [-0.13, 1.23, 31.14], [-6.89, 2.78, 30.88], [-0.63, 2.75, 30.5], [-4.46, 4.29, 41.15], [-2.72, 2.76, 40.86], [-5.12, 2.76, 40.7], [-6.25, 2.76, 39.24], [-4.38, 4.29, 38.87], [-6.83, 4.29, 38.57], [-3.64, 2.76, 37.2], [-6.09, 2.76, 36.88], [-4.22, 4.29, 36.54], [-5.37, 4.29, 35.19], [-3.49, 2.76, 34.86], [-5.94, 2.76, 34.53], [-2.76, 4.28, 33.16], [-5.2, 4.29, 32.86], [-3.34, 2.76, 32.48], [-4.47, 2.78, 31.09], [-2.58, 4.29, 30.84], [-5.12, 4.28, 30.56], [-0.14, 5.81, 41.15], [-7.04, 4.29, 40.86], [-0.8, 4.29, 40.7], [-1.93, 4.29, 39.24], [-0.06, 5.81, 38.87], [-2.51, 5.81, 38.57], [-7.96, 4.29, 37.2], [-1.77, 4.29, 36.88], [-8.54, 5.81, 36.54], [-1.05, 5.81, 35.19], [-7.81, 4.29, 34.86], [-1.62, 4.28, 34.53], [-7.08, 5.81, 33.18], [-0.89, 5.81, 32.87], [-7.66, 4.28, 32.52], [-0.11, 4.28, 31.09], [-6.91, 5.79, 30.87], [-0.69, 5.81, 30.62]], "relaxed_positions_A": [[-4.32, 0.48, 7.58], [-2.15, 1.69, 6.85], [-2.16, 3.07, 9.08], [-4.32, 4.6, 9.25], [-4.32, 0.04, 11.4], [-2.16, 1.57, 11.31], [-2.16, 3.06, 13.51], [-4.32, 4.58, 13.51], [-4.32, 0.0, 15.67], [-2.16, 1.53, 15.67], [-2.16, 3.06, 17.83], [-4.32, 4.58, 17.83], [-4.32, 0.0, 19.99], [-2.16, 1.53, 19.99], [-2.16, 3.06, 22.15], [-4.32, 4.58, 22.15], [-4.47, 0.09, 24.24], [-2.17, 1.44, 24.27], [-2.03, 3.25, 26.1], [-4.35, 4.5, 26.27], [-4.11, 5.45, 28.69], [-1.87, 2.67, 28.85], [-8.64, 0.48, 7.58], [-6.48, 1.69, 6.85], [-6.48, 3.07, 9.08], [-8.64, 4.6, 9.25], [-8.64, 0.04, 11.4], [-6.48, 1.57, 11.31], [-6.48, 3.06, 13.51], [0.0, 4.58, 13.51], [0.0, 0.0, 15.67], [-6.48, 1.53, 15.67], [-6.48, 3.06, 17.83], [0.0, 4.58, 17.83], [0.0, 0.0, 19.99], [-6.48, 1.53, 19.99], [-6.48, 3.06, 22.15], [0.0, 4.58, 22.15], [-8.54, 0.07, 24.23], [-6.52, 1.7, 24.45], [-6.5, 3.07, 26.84], [-8.56, 4.76, 26.46], [-1.21, 5.84, 28.47], [-6.27, 1.21, 28.79], [-4.49, 1.22, 41.15], [-2.75, 5.81, 40.87], [-5.15, 5.81, 40.71], [-6.28, 5.81, 39.25], [-4.41, 1.22, 38.87], [-6.86, 1.22, 38.57], [-3.67, 5.81, 37.21], [-6.12, 5.81, 36.89], [-4.25, 1.22, 36.55], [-5.4, 1.22, 35.2], [-3.51, 5.81, 34.86], [-5.96, 5.81, 34.54], [-2.77, 1.22, 33.16], [-5.23, 1.24, 32.84], [-3.36, 5.81, 32.5], [-4.5, 5.81, 31.13], [-2.58, 1.18, 30.84], [-4.98, 1.26, 30.49], [-0.17, 2.75, 41.15], [-7.07, 1.22, 40.87], [-0.83, 1.22, 40.71], [-1.96, 1.22, 39.25], [-0.09, 2.75, 38.87], [-2.54, 2.75, 38.57], [-7.99, 1.22, 37.21], [-1.8, 1.22, 36.89], [-8.57, 2.75, 36.55], [-1.07, 2.75, 35.2], [-7.83, 1.23, 34.87], [-1.64, 1.23, 34.53], [-7.08, 2.75, 33.18], [-0.91, 2.75, 32.83], [-7.65, 1.23, 32.5], [-0.13, 1.22, 31.14], [-6.88, 2.78, 30.87], [-0.6, 2.74, 30.47], [-4.49, 4.28, 41.15], [-2.75, 2.75, 40.87], [-5.15, 2.75, 40.71], [-6.28, 2.75, 39.25], [-4.41, 4.28, 38.87], [-6.86, 4.28, 38.57], [-3.67, 2.75, 37.21], [-6.12, 2.75, 36.89], [-4.25, 4.28, 36.55], [-5.4, 4.28, 35.2], [-3.5, 2.75, 34.86], [-5.96, 2.75, 34.54], [-2.77, 4.28, 33.16], [-5.21, 4.28, 32.85], [-3.35, 2.75, 32.48], [-4.48, 2.77, 31.11], [-2.58, 4.28, 30.86], [-5.11, 4.27, 30.55], [-0.17, 5.81, 41.15], [-7.07, 4.28, 40.87], [-0.83, 4.28, 40.71], [-1.96, 4.28, 39.25], [-0.09, 5.81, 38.87], [-2.54, 5.81, 38.57], [-7.99, 4.28, 37.21], [-1.8, 4.28, 36.89], [-8.57, 5.81, 36.55], [-1.07, 5.81, 35.2], [-7.83, 4.28, 34.87], [-1.64, 4.28, 34.53], [-7.09, 5.81, 33.17], [-0.89, 5.81, 32.86], [-7.67, 4.27, 32.52], [-0.1, 4.27, 31.09], [-6.91, 5.78, 30.87], [-0.67, 5.8, 30.64]], "largest_force_eV_per_A": 0.035}, "notes_on_the_results": {"warnings": ["The Fermi level has reached r²SCAN's own conduction band, whose carriers hold it back, so the barriers are less sure. The edges are read just behind the relaxed atoms.", "A negative barrier's size isn't reliable, since the edges were corrected after the charge had settled, and the k-mesh misses the band's extremum. It means that there is little or no barrier, and that the other is about the gap.", "The interface has rearranged, moving an atom of Cd in CdSe by 1.3 Å. The work includes that, and another search could end elsewhere."]}, "run_times": ["structure search with the learned potential PET-MAD and D3 (116 atoms): 163 s on 16 vCPUs (AMD EPYC).", "r²SCAN+rVV10 potentials and edges of a bulk crystal in our DFT code (2 atoms): 6 s on 16 vCPUs (Intel Xeon).", "HSE06 band edges of a bulk crystal in our DFT code (2 atoms): 11 s on 16 vCPUs (Intel Xeon).", "r²SCAN+rVV10 relaxation of a slab in our DFT code, 3 runs (44 to 116 atoms): 33 to 304 s each on 16 vCPUs (AMD EPYC).", "r²SCAN+rVV10 single point of a slab in our DFT code, 3 runs (44 to 116 atoms): 38 to 300 s each on 16 vCPUs (AMD EPYC)."]}